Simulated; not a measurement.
{"property": "how strain changes a point defect's energies", "host": "zinc-blende GaAs", "formula": "GaAs", "defect": "a vacancy of As paired with a vacancy of Ga", "symbol": "v_As–v_Ga", "method": "Plane-wave PAW DFT, in a supercell of 256 sites with one k-point away from Γ, Gaussian smearing of 0.01 eV and no symmetry, at 0 K and without vibrations, dispersion or spin–orbit coupling. Each charge starts from its own lowest site, structure and spin, which a search of many sites, rebonded shapes and random moves had found in r²SCAN and HSE06, without strain and with an older build. Other low shapes or spins were tried again here, and any that came lower was taken. HSE06 relaxed the atoms to 0.005 eV/Å without strain, and to 0.01 at each strain of the series. DD-r²SCAN and r²SCAN each moved the atoms again, without strain. Each method has its own lattice and elastic constants, and its cutoff's middle is 390 eV in HSE06, 450 eV in DD-r²SCAN and 450 eV in r²SCAN. DD-r²SCAN is a dielectric-dependent global hybrid on r²SCAN, whose 8.6% of exact exchange is the inverse of r²SCAN's optical permittivity. G₀W₀ gives only the slope of the host's gap, on r²SCAN's orbitals and lattice and among 6×6×6 k-points, and warned that its gap or screening isn't converged. Each relaxed cell was searched for lower electronic states, with an open shell's net spin held. A strained one starts from the unstrained structure and magnetic order, so another form may come lower under strain. Dipoles come from the stress less the perfect supercell's, averaged over the defect's own symmetry. Charged formation energies have Kumagai and Oba's correction, with r²SCAN's static permittivity and its slope in the strain. Their dipoles take the band edge's own slope, in place of the program's estimated offset.", "known_error": "Against measurements, and as a share of their mean size, HSE06 missed the volumes of 12 dopants in Si, Ge, GaAs and diamond by 20% on average, the pressure shifts of 16 levels in Si, Ge, GaAs and InP by 19%, and the traceless dipoles of 6 defects in Si and diamond by 26%, with every clear sign right. Most of those levels' shifts are largely the band's own. No other host was checked, and so no oxide or nitride.", "definitions": "Strain and stress are positive in tension. The conventional cell's a lies along x and its b in the plane of x and y, and tensors are listed as xx, yy, zz, yz, xz and xy. The elastic dipole is minus the formation energy's slope in the strain, with the atoms' chemical potentials fixed. The relaxation volume is that energy's slope in the pressure, where 1 Å³ is 6.24 meV/GPa. It's the crystal's change of volume at a fixed number of sites. An atom's listed neighbours are only its nearest, and may leave out bonds that are over about a tenth longer. So these volumes and the series leave out the new site that a vacancy's atom may take elsewhere, which its formation volume and enthalpy would include. A charged defect's values depend on where its electrons go, and have the Fermi level tied to the valence band's top unless they name the conduction band. Where a strain splits either edge, dipoles and slopes take its mean, while the series takes the highest valence state and the lowest conduction one. Under biaxial strain the crystal is a film on the named plane with a free face, and under uniaxial stress a bar along the named direction with free sides, both by linear elasticity. Slopes are for the printed orientation under each equivalent plane or direction. The series takes at each sign the one that lowers the energy most, as if the defect could turn. Each charge is oriented and turned by itself, so the difference of two charges' printed slopes needn't be a level's.", "notes": [], "host_crystal": {"space_group": "F-43m", "a_b_c_Å": {"HSE06": [5.684, 5.684, 5.684], "DD-r²SCAN": [5.658, 5.658, 5.658], "r²SCAN": [5.668, 5.668, 5.668]}, "volume_per_atom_Å3": {"HSE06": 22.95, "DD-r²SCAN": 22.64, "r²SCAN": 22.76}, "bulk_modulus_GPa": {"HSE06": 72, "DD-r²SCAN": 75, "r²SCAN": 72}, "elastic_constants_in_HSE06_GPa": {"C11": 117, "C12": 50, "C44": 60}, "band_gap_eV": {"HSE06": 1.28, "DD-r²SCAN": 1.4, "r²SCAN": 0.96}, "gap_under_pressure_meV_per_GPa": {"HSE06": 117.0, "DD-r²SCAN": 113.9, "r²SCAN": 110.7, "G₀W₀": 123.9}, "dipole_to_add_per_unit_charge_for_the_conduction_band_in_HSE06_eV": [8.4, 8.4, 8.4, 0.0, 0.0, 0.0]}, "states": [{"charge": 1, "net_spin_μB": 1, "structure_in_HSE06": {"point_group_within_0.04_Å": "m", "in_words": "A site of Ga, which in the perfect crystal has 4 neighbours at a mean 2.46 Å, is empty, with 2 As at 2.15 Å and 1 As at 2.43 Å from its middle. A site of As, which in the perfect crystal has 4 neighbours at a mean 2.46 Å, is empty, with 3 Ga at 3.00 Å from its middle. The host's other largest moves are Ga by 0.54 Å, Ga by 0.54 Å, Ga by 0.54 Å and As by 0.31 Å. The largest moments, in μB, are 0.49 on As.", "nearest_atoms_Å": ["As 1.99 1.92 -0.53", "As -0.53 1.92 1.99", "As 2.13 -0.66 2.13", "Ga 1.04 -2.41 -2.45", "Ga -2.43 1.04 -2.43", "Ga -2.45 -2.41 1.04"]}, "elastic_dipole_eV": {"HSE06": [2.9, 0.3, 2.9, 0.8, -2.0, 0.8], "DD-r²SCAN": [2.6, -0.1, 2.6, 0.8, -2.2, 0.8], "r²SCAN": [2.1, -0.6, 2.1, 1.0, -2.1, 1.0]}, "relaxation_volume_Å3": {"HSE06": 4.5, "DD-r²SCAN": 3.7, "r²SCAN": 2.7}, "relaxation_volume_with_the_Fermi_level_at_the_conduction_band_Å3": {"HSE06": 23.2, "DD-r²SCAN": 22.0, "r²SCAN": 20.4}, "slopes_of_the_formation_energy": {"meV_per_%_of_biaxial_strain": {"(0 0 1), (1 0 0)": {"HSE06": -8, "DD-r²SCAN": -3, "r²SCAN": 3}, "(0 1 0)": {"HSE06": -54, "DD-r²SCAN": -54, "r²SCAN": -47}}, "meV_per_%_of_strain_under_uniaxial_stress": {"[1 1 0], [0 1 1]": {"HSE06": -11, "DD-r²SCAN": -10, "r²SCAN": -8}, "[1 -1 0], [0 1 -1]": {"HSE06": 4, "DD-r²SCAN": 7, "r²SCAN": 11}, "[1 0 -1]": {"HSE06": -47, "DD-r²SCAN": -48, "r²SCAN": -45}, "[1 0 1]": {"HSE06": -6, "DD-r²SCAN": -4, "r²SCAN": -2}}}}, {"charge": 0, "net_spin_μB": 0, "structure_in_HSE06": {"point_group_within_0.04_Å": "3m", "in_words": "A site of Ga, which in the perfect crystal has 4 neighbours at a mean 2.46 Å, is empty, with 3 As at 2.16 to 2.17 Å from its middle. A site of As, which in the perfect crystal has 4 neighbours at a mean 2.46 Å, is empty, with 3 Ga at 3.00 Å from its middle. The host's other largest moves are Ga by 0.54 Å, Ga by 0.54 Å and Ga by 0.54 Å.", "nearest_atoms_Å": ["As -1.96 -1.96 -0.55", "As 0.55 -1.96 1.96", "As -1.96 0.55 1.96", "Ga 2.42 2.42 1.06", "Ga 2.42 -1.06 -2.42", "Ga -1.06 2.42 -2.42"]}, "elastic_dipole_eV": {"HSE06": [0.4, 0.4, 0.4, 1.4, 1.4, -1.4], "DD-r²SCAN": [0.3, 0.3, 0.3, 1.5, 1.5, -1.5], "r²SCAN": [0.1, 0.1, 0.1, 1.4, 1.4, -1.4]}, "relaxation_volume_Å3": {"HSE06": 0.8, "DD-r²SCAN": 0.6, "r²SCAN": 0.3}, "slopes_of_the_formation_energy": {"meV_per_%_of_biaxial_strain": {"(0 0 1), (0 1 0), (1 0 0)": {"HSE06": -4, "DD-r²SCAN": -3, "r²SCAN": -1}}, "meV_per_%_of_strain_under_uniaxial_stress": {"[1 1 0], [1 0 -1], [0 1 -1]": {"HSE06": 12, "DD-r²SCAN": 14, "r²SCAN": 14}, "[1 -1 0], [0 1 1], [1 0 1]": {"HSE06": -16, "DD-r²SCAN": -17, "r²SCAN": -15}}}}, {"charge": -2, "net_spin_μB": 0, "structure_in_HSE06": {"point_group_within_0.04_Å": "m", "in_words": "A site of Ga, which in the perfect crystal has 4 neighbours at a mean 2.46 Å, is empty, with 3 As at 2.17 Å from its middle. A site of As, which in the perfect crystal has 4 neighbours at a mean 2.46 Å, is empty, with 2 Ga at 2.00 Å and 1 Ga at 2.87 Å from its middle. The host's other largest moves are Ga by 0.55 Å, Ga by 0.55 Å and Ga by 0.41 Å.", "nearest_atoms_Å": ["Ga 0.34 -2.08 -1.73", "Ga -1.73 -2.08 0.34", "As 1.95 1.98 -0.53", "As -0.53 1.98 1.95", "As 1.96 -0.55 1.96", "Ga -2.36 0.97 -2.36"]}, "elastic_dipole_eV": {"HSE06": [-13.0, -7.4, -13.0, -0.6, 5.3, -0.6], "DD-r²SCAN": [-13.1, -7.6, -13.1, -0.6, 5.1, -0.6], "r²SCAN": [-13.0, -7.8, -13.0, -0.6, 4.9, -0.6]}, "relaxation_volume_Å3": {"HSE06": -24.7, "DD-r²SCAN": -24.2, "r²SCAN": -24.9}, "relaxation_volume_with_the_Fermi_level_at_the_conduction_band_Å3": {"HSE06": -62.2, "DD-r²SCAN": -60.7, "r²SCAN": -60.4}, "slopes_of_the_formation_energy": {"meV_per_%_of_biaxial_strain": {"(0 0 1), (1 0 0)": {"HSE06": 93, "DD-r²SCAN": 95, "r²SCAN": 97}, "(0 1 0)": {"HSE06": 197, "DD-r²SCAN": 198, "r²SCAN": 193}}, "meV_per_%_of_strain_under_uniaxial_stress": {"[1 1 0], [0 1 1]": {"HSE06": 52, "DD-r²SCAN": 53, "r²SCAN": 53}, "[1 -1 0], [0 1 -1]": {"HSE06": 40, "DD-r²SCAN": 40, "r²SCAN": 42}, "[1 0 -1]": {"HSE06": 150, "DD-r²SCAN": 149, "r²SCAN": 145}, "[1 0 1]": {"HSE06": 42, "DD-r²SCAN": 45, "r²SCAN": 45}}}}], "levels": [{"transition": "(+1/0)", "notes": ["In r²SCAN it lies outside the gap."], "above_the_valence_band_eV": {"HSE06": 0.11, "DD-r²SCAN": 0.12, "r²SCAN": -0.03}, "growth_of_its_distance_from_the_valence_band_meV_per_GPa": {"HSE06": -23, "DD-r²SCAN": -19, "r²SCAN": -15}, "growth_of_its_distance_from_the_conduction_band_meV_per_GPa": {"HSE06": 140, "DD-r²SCAN": 133, "r²SCAN": 126}}, {"transition": "(0/-2)", "above_the_valence_band_eV": {"HSE06": 0.78, "DD-r²SCAN": 0.69, "r²SCAN": 0.48}, "growth_of_its_distance_from_the_valence_band_meV_per_GPa": {"HSE06": -80, "DD-r²SCAN": -77, "r²SCAN": -79}, "growth_of_its_distance_from_the_conduction_band_meV_per_GPa": {"HSE06": 197, "DD-r²SCAN": 191, "r²SCAN": 189}}], "agreement_of_the_methods": "Each of the defect's volumes and slopes has 3 methods. Of the 21 that aren't close to zero, they agree on every sign, and their range is a median 7% of the largest size. They agree on the order of the charges' volumes.", "series_in_HSE06": {"hydrostatic_pressure": {"volume_change_%": [-1.5, 0.0, 1.5], "pressure_GPa": [1.12, 0.0, -1.04], "band_gap_eV": [1.413, 1.285, 1.158], "charge_+1": {"change_in_formation_energy_meV": [18, 0, -40], "the_same_at_the_conduction_band_meV": [147, 0, -167], "mean_distance_from_an_empty_site_of_Ga_to_its_neighbours_Å": [2.197, 2.248, 2.298], "mean_distance_from_an_empty_site_of_As_to_its_neighbours_Å": [2.967, 2.999, 3.03]}, "charge_0": {"change_in_formation_energy_meV": [-5, 0, -15], "mean_distance_from_an_empty_site_of_Ga_to_its_neighbours_Å": [2.129, 2.166, 2.2], "mean_distance_from_an_empty_site_of_As_to_its_neighbours_Å": [2.964, 2.996, 3.027]}, "charge_-2": {"change_in_formation_energy_meV": [-184, 0, 151], "mean_distance_from_an_empty_site_of_Ga_to_its_neighbours_Å": [2.132, 2.168, 2.203], "mean_distance_from_an_empty_site_of_As_to_its_neighbours_Å": [2.251, 2.29, 2.33]}, "(+1/0)_above_the_valence_band_eV": [0.086, 0.109, 0.134], "(0/-2)_above_the_valence_band_eV": [0.687, 0.777, 0.86]}, "biaxial_strain_on_(0 0 1)_unless_another_is_named": {"strain_%": [-2.0, -1.0, 0.0, 1.0, 2.0], "stress_GPa": [-2.67, -1.29, 0.0, 1.2, 2.32], "volume_change_per_unit_strain": 1.15, "band_gap_eV": [1.392, 1.342, 1.285, 1.114, 0.947], "rise_of_the_valence_top_beyond_its_mean_slope_meV": [82, 39, 0, 72, 141], "what_spin–orbit_coupling_would_add_to_that_rise_meV": [1, 1, 0, -29, -48], "charge_+1": {"plane": ["(0 0 1)", "(0 0 1)", null, "(0 1 0)", "(0 1 0)"], "change_in_formation_energy_meV": [-48, 13, 0, 2, -29], "the_same_at_the_conduction_band_meV": [59, 70, 0, -169, -366], "mean_distance_from_an_empty_site_of_Ga_to_its_neighbours_Å": [2.141, 2.185, 2.248, 2.277, 2.313], "mean_distance_from_an_empty_site_of_As_to_its_neighbours_Å": [2.949, 2.974, 2.999, 3.023, 3.045]}, "charge_0": {"change_in_formation_energy_meV": [-70, -15, 0, -22, -77], "mean_distance_from_an_empty_site_of_Ga_to_its_neighbours_Å": [2.113, 2.139, 2.166, 2.193, 2.221], "mean_distance_from_an_empty_site_of_As_to_its_neighbours_Å": [2.948, 2.972, 2.996, 3.02, 3.044]}, "charge_-2": {"plane": ["(0 1 0)", "(0 1 0)", null, "(0 0 1)", "(0 0 1)"], "change_in_formation_energy_meV": [-646, -297, 0, -68, -163], "mean_distance_from_an_empty_site_of_Ga_to_its_neighbours_Å": [2.118, 2.142, 2.168, 2.196, 2.226], "mean_distance_from_an_empty_site_of_As_to_its_neighbours_Å": [2.262, 2.275, 2.29, 2.326, 2.36]}, "(+1/0)_above_the_valence_band_eV": [0.088, 0.081, 0.109, 0.085, 0.061], "(0/-2)_above_the_valence_band_eV": [0.489, 0.636, 0.777, 0.754, 0.734]}, "uniaxial_stress_along_[1 1 0]_unless_another_is_named": {"strain_%": [-1.0, 0.0, 1.0], "stress_GPa": [-1.25, 0.0, 1.19], "volume_change_per_unit_strain": 0.56, "band_gap_eV": [1.27, 1.285, 1.2], "rise_of_the_valence_top_beyond_its_mean_slope_meV": [59, 0, 34], "what_spin–orbit_coupling_would_add_to_that_rise_meV": [-24, 0, -7], "charge_+1": {"direction": ["[1 -1 0]", null, "[1 0 -1]"], "change_in_formation_energy_meV": [33, 0, -21], "the_same_at_the_conduction_band_meV": [18, 0, -106], "mean_distance_from_an_empty_site_of_Ga_to_its_neighbours_Å": [2.204, 2.248, 2.267], "mean_distance_from_an_empty_site_of_As_to_its_neighbours_Å": [2.983, 2.999, 3.016]}, "charge_0": {"direction": ["[1 1 0]", null, "[1 -1 0]"], "change_in_formation_energy_meV": [-20, 0, -26], "mean_distance_from_an_empty_site_of_Ga_to_its_neighbours_Å": [2.155, 2.166, 2.183], "mean_distance_from_an_empty_site_of_As_to_its_neighbours_Å": [2.989, 2.996, 3.012]}, "charge_-2": {"direction": ["[1 0 -1]", null, "[1 -1 0]"], "change_in_formation_energy_meV": [-279, 0, -39], "mean_distance_from_an_empty_site_of_Ga_to_its_neighbours_Å": [2.153, 2.168, 2.186], "mean_distance_from_an_empty_site_of_As_to_its_neighbours_Å": [2.287, 2.29, 2.316]}, "(+1/0)_above_the_valence_band_eV": [0.056, 0.109, 0.105], "(0/-2)_above_the_valence_band_eV": [0.647, 0.777, 0.77]}}, "run_times": ["r²SCAN relaxation and search for lower states of the perfect supercell, in the DFT code (256 atoms): 281 s on 32 vCPUs (AMD EPYC).", "r²SCAN relaxation, in the DFT code, 2 runs (254 atoms): 274 to 450 s each on 32 vCPUs (AMD EPYC).", "HSE06 relaxation and search for lower states of the perfect supercell, in the DFT code (256 atoms): 90 s on one H200.", "HSE06 relaxation and search for lower states, in the DFT code, 3 runs (254 atoms): 92 to 103 s each on one H200.", "HSE06 relaxations and searches for lower states under strain of the perfect supercell, in the DFT code, 6 runs (256 atoms): 169 to 315 s each on one H200.", "HSE06 relaxations and searches for lower states under strain, in the DFT code, 3 runs (254 atoms): 687 to 761 s each on one H200.", "r²SCAN relaxation, in the DFT code, 5 runs (254 atoms): 193 to 476 s each on 16 vCPUs (AMD EPYC).", "DD-r²SCAN relaxation and search for lower states of the perfect supercell, in the DFT code (256 atoms): 122 s on one H200.", "DD-r²SCAN relaxation and search for lower states, in the DFT code, 2 runs (254 atoms): 122 to 127 s each on one H200.", "DD-r²SCAN relaxation and search for lower states, in the DFT code (254 atoms): 143 s on one H100.", "r²SCAN relaxation and search for lower states, in the DFT code, 3 runs (254 atoms): 421 to 483 s each on 32 vCPUs (AMD EPYC)."]}